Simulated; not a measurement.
{"material": "Fm-3m NdN(100) on Fd-3m ZnCr₂O₄(100)", "family": "junctions of semiconductors and insulators", "design": {"substrate": "ZnCr2O4", "film": "NdN", "fit": 1}, "method": "One abrupt interface between two stoichiometric slabs in vacuum, at 0 K, with the film strained to the substrate. Indices are on the axes of each space group's standard setting. Each crystal was relaxed beforehand in r²SCAN+rVV10 in VASP. The learned potential PET-MAD ranked its faces and endings, and with D3 chose the arrangement, and but for magnetic metals and some other magnets set the film's thinning and inner displacements and each slab's far face, which DFT holds as they are. r²SCAN+rVV10 in our DFT code (PAW, 480 eV, dipole correction) relaxed up to 6 Å on each side of the interface, and the same atoms of each slab alone, for up to three pairs of endings. The values are those of the pair with the highest work of separation less the cost of its two cuts, which is the potential's less what the bare slabs gain in DFT. Band edges are those of the unstrained bulk crystals in HSE06, plus any spin–orbit shift from r²SCAN in VASP, lined up by the atoms' potentials in each slab's middle, and followed to the interface along any field there.", "check_against_measurements": {"summary": "The valence offsets were compared with published measurements on 103 pairs, whatever face was measured, and the conduction offsets on 40, many of them derived from measured gaps. They were 0.91 and 0.93 eV off (root mean square). Half of the valence offsets were within 0.38 eV, but 19 missed by over 1 eV, and the worst by 3.9 eV. Sorted afterwards, those with a face that is said to be made neutral by a partly filled plane, or with a warning of a field, did no better than predicting no change, and those with a gap of over 6 eV were about 1.2 eV off. The work and the dipole are unchecked. About a fifth of the library was added after this comparison: most of its magnets, ordered alloys and semimetals, every crystal of over 24 atoms, and those with Pr, Nd or a noble gas.", "properties": {"valence offset": {"bar": "missed, with a mean error in a change of 0.92 eV, against a bar of 0.35 and 1.76 for predicting no change", "least_change_taken_as_resolved": "0.95 eV"}, "conduction offset": {"bar": "missed, with a mean error in a change of 0.70 eV, against a bar of 0.35 and 1.42 for predicting no change", "least_change_taken_as_resolved": "0.95 eV"}}}, "warnings": ["HSE06 can miss a magnet's gap by over 1 eV. It makes those of iron(III)'s and chromium(III)'s oxides too wide, and those of manganese(II)'s compounds too narrow.", "The 4f electrons of Nd are held in the core, as for a trivalent atom, by pslibrary's PAW files with an added f projector that was set by agreement with VASP.", "In real NdN, 4f levels can lie inside this gap, which may then be narrower, and neither code has them.", "Nothing tests how far the two crystals would react in time, or whether this interface could be grown. Other faces, endings or oxygen contents can give very different values."], "caution": "Some of these results are doubtful; see the notes after them.", "substrate": {"formula": "ZnCr2O4", "space_group": "Fd-3m", "lattice_lengths_A": [8.343, 8.343, 8.243], "face": "(100)", "cells_in_the_ending": 1, "outer_planes_before_relaxing": "CrO₂, Zn at 1.1 Å, Cr₂O₄ at 2.2 Å (the cut goes through a plane of Cr₂O₄, and leaves it partly filled, with CrO₂)", "on_the_relaxed_bare_face": "each element's outermost atom lies at a depth of 0.0 Å for O, 0.3 Å for Cr and 1.1 Å for Zn", "space_group_note": "The group is that without the spins. The cell was relaxed in a magnetic order of lower symmetry.", "hse06_gap_eV": 4.26, "r2scan_rvv10_gap_without_spin_orbit_coupling_eV": 2.34, "spin_orbit_coupling_included": false, "bare_ionisation_energy_eV": 7.58, "bare_electron_affinity_eV": 3.33}, "film": {"formula": "NdN", "space_group": "Fm-3m", "lattice_lengths_A": [5.144, 5.144, 5.144], "face": "(100)", "cells_in_the_ending": 1, "outer_planes_before_relaxing": "NdN, NdN at 2.6 Å", "on_the_relaxed_bare_face": "each element's outermost atom lies at a depth of 0.0 Å for Nd and 0.1 Å for N", "note": "The lattice lengths are the unstrained crystal's, and the bare levels the strained film's.", "hse06_gap_eV": 0.5, "r2scan_rvv10_gap_without_spin_orbit_coupling_eV": 0.09, "spin_orbit_coupling_included": true, "bare_ionisation_energy_eV": 3.91, "bare_electron_affinity_eV": 3.41}, "fit": "5 cells of NdN(100) on 2 of ZnCr₂O₄(100), with [031] along [001], in 68.8 Å² and 216 atoms; the film is strained by +2.6% and +1.4% in the plane and −0.8% along its normal", "values": {"valence_offset_eV": 1.98, "conduction_offset_eV": -1.78, "work_of_separation_J_per_m2": 1.93, "shortest_distance_across_A": 1.84, "interface_dipole_eV": -1.7, "alignment": "straddling (type I), with the lower conduction edge in NdN and the higher valence edge in NdN"}, "standard_errors": {"work_of_separation_J_per_m2": 0.05, "valence_offset_eV": 0.05, "conduction_offset_eV": 0.05, "interface_dipole_eV": 0.05, "shortest_distance_across_A": 0.01}, "definitions": {"valence_offset_eV": "The film's valence edge less the substrate's.", "conduction_offset_eV": "The film's conduction edge less the substrate's.", "work_of_separation_J_per_m2": "The energy to part the interface into two relaxed slabs, with the film still strained.", "shortest_distance_across_A": "The shortest distance between an atom of the substrate and one of the film.", "interface_dipole_eV": "How far joining raises the film's levels against the substrate's, from where a common vacuum level puts them.", "standard_errors": "Rough allowances for tied endings, a field in a slab, charge in r²SCAN's bands or a semimetal's gap on the k-mesh. They aren't statistical, and leave out the method's own error."}, "search": ["the learned potential PET-MAD, with D3's dispersion, relaxed 32 placings of 2 pairs of endings, and has a work of separation of 1.88 J/m² for this one", "ZnCr₂O₄ ends, before relaxing and in one cell of its face, in CrO₂, Zn at 1.1 Å, Cr₂O₄ at 2.2 Å (the cut goes through a plane of Cr₂O₄, and leaves it partly filled, with CrO₂)", "NdN ends, before relaxing and in one cell of its face, in NdN, NdN at 2.6 Å", "the potential has no spin, and was given Ga in place of Cr and La in place of Nd"], "other_endings": ["in the same DFT with ZnCr₂O₄ ending in another arrangement of the same planes, which ranks 0.09 J/m² behind: valence offset +1.88 eV, conduction offset −1.88 eV, dipole −1.80 eV and work of separation 1.84 J/m², with a bare ionisation energy of 7.59 eV for ZnCr₂O₄ and N–Cr nearest across (its joined cell's furthest atom, of O, moved 2.87 Å; less sure, for a field in a slab, next to no gap in the joined cell, states deep in a bare slab's gap, a rearranged joined cell and a rearranged bare slab)", "another pair of endings ties with the first, in this ranking or in the potential's alone, so its values could have come first"], "bonding": "shortest distance across 1.84 Å (N–Cr, the film's atom first); contacts within 1.17 times their covalent radii and 0.7 Å of both atoms' shortest: N–Cr 2.9 per nm² at 1.84–1.95 Å, Nd–O 8.7 per nm² at 2.38–2.69 Å", "magnetism": ["bulk ZnCr₂O₄ is antiferromagnetic, with 2.8 µB on Cr, which came lowest from 2 collinear starts in VASP's r²SCAN before it was relaxed, by 16 meV for each magnetic atom; longer and non-collinear orders weren't tried, and the real crystal's may differ", "in our DFT code's spheres, which differ from VASP's, its magnetic atoms nearest the interface have 1.5 to 2.5 µB on Cr, against 1.4 to 2.4 µB on Cr at the bare face; inside the slab they have 2.4 µB on Cr", "ZnCr₂O₄'s cells are counted as magnetic ones, and its slab's moments needn't cancel", "ZnCr₂O₄'s edges leave out spin–orbit coupling", "with spins started as in the bulk, the joined cell has 0.0 µB, and its parts 0.0"], "moments_of_the_structures_atoms_bohr_magnetons": [-0.08, 2.06, -0.08, 0.0, 0.02, 0.01, 2.29, -2.29, 0.01, 0.01, 0.0, 0.01, 0.01, 2.36, -2.37, -0.0, 0.01, 0.0, -0.01, 0.01, 2.4, -2.4, -0.01, 0.01, -0.0, -0.01, 0.01, 2.4, -2.4, -0.01, 0.01, -0.0, -0.01, 0.01, 2.4, -2.4, -0.01, 0.01, -0.0, -0.01, 0.01, 2.4, -2.4, -0.01, 0.01, -0.0, -0.01, 0.01, 2.38, -2.39, -0.02, 0.01, -0.0, -0.01, 0.0, 2.35, -2.43, -0.0, -0.01, -0.0, 0.0, -2.48, -0.0, -0.08, 2.06, -0.08, 0.0, 0.02, 0.01, 2.29, -2.29, 0.01, 0.01, 0.0, 0.01, 0.01, 2.36, -2.37, -0.0, 0.01, 0.0, -0.01, 0.01, 2.4, -2.4, -0.01, 0.01, 0.0, -0.01, 0.01, 2.4, -2.4, -0.01, 0.01, 0.0, -0.01, 0.01, 2.4, -2.4, -0.01, 0.01, 0.0, -0.01, 0.01, 2.4, -2.39, -0.01, 0.01, -0.0, -0.01, 0.01, 2.37, -2.39, 0.0, -0.01, -0.0, -0.02, 0.01, 2.32, -2.3, -0.0, -0.0, -0.0, -0.01, -1.48, 0.0, 0.0, -0.0, 0.0, -0.0, 0.0, -0.0, 0.0, -0.0, -0.0, -0.0, -0.0, -0.0, -0.0, 0.0, -0.0, -0.01, -0.0, 0.0, 0.0, -0.0, 0.0, -0.0, 0.0, -0.0, -0.0, -0.0, -0.0, -0.0, -0.0, -0.0, -0.0, -0.0, -0.0, -0.01, -0.01, -0.01, 0.0, -0.0, 0.0, -0.0, 0.0, -0.0, -0.0, -0.0, -0.0, -0.0, -0.0, -0.0, -0.0, -0.0, -0.0, -0.0, -0.01, -0.02, 0.0, -0.0, 0.0, -0.0, -0.0, -0.0, -0.0, -0.0, -0.0, -0.0, -0.0, -0.0, -0.0, 0.0, -0.0, -0.0, -0.01, 0.0, 0.0, -0.0, 0.0, -0.0, -0.0, -0.0, -0.0, -0.0, -0.0, -0.0, -0.0, -0.0, -0.0, 0.0, -0.0, -0.0, -0.01, 0.05], "structure": {"cell_A": [[5.794, 5.864, 0.0], [-5.934, 5.864, 0.0], [0.0, 0.0, 56.0]], "symbols": "O Cr O Zn O O Cr Cr O O Zn O O Cr Cr O O Zn O O Cr Cr O O Zn O O Cr Cr O O Zn O O Cr Cr O O Zn O O Cr Cr O O Zn O O Cr Cr O O Zn O O Cr Cr O O Zn O Cr O O Cr O Zn O O Cr Cr O O Zn O O Cr Cr O O Zn O O Cr Cr O O Zn O O Cr Cr O O Zn O O Cr Cr O O Zn O O Cr Cr O O Zn O O Cr Cr O O Zn O O Cr Cr O O Zn O Cr O Nd N Nd N Nd N Nd N Nd N Nd N Nd N Nd N Nd N Nd N Nd N Nd N Nd N Nd N Nd N Nd N Nd N Nd N Nd N Nd N Nd N Nd N Nd N Nd N Nd N Nd N Nd N Nd N Nd N Nd N Nd N Nd N Nd N Nd N Nd N Nd N Nd N Nd N Nd N Nd N Nd N Nd N Nd N Nd N Nd N", "substrate_atoms": 126, "positions_from_the_learned_potential_A": [[0.32, 5.99, 7.09], [1.27, 1.53, 7.56], [2.29, 2.94, 7.49], [-0.01, 4.92, 8.57], [-1.77, 7.39, 9.42], [-4.41, 7.28, 9.5], [-2.98, 6.0, 9.74], [2.9, 3.0, 9.3], [1.58, 4.51, 9.65], [4.21, 4.5, 9.52], [-0.13, 1.48, 10.58], [2.9, 3.09, 11.46], [2.9, 5.74, 11.62], [-1.59, 10.24, 11.62], [1.43, 4.39, 11.62], [-0.08, 5.72, 11.71], [-0.12, 8.93, 11.71], [-3.02, 7.41, 12.66], [1.29, 4.42, 13.6], [-1.47, 10.24, 13.6], [-0.04, 2.93, 13.7], [-0.0, 0.0, 13.7], [-1.43, 7.31, 13.8], [1.33, 1.48, 13.8], [2.88, 4.4, 14.74], [-0.09, 5.99, 15.69], [-0.02, 2.81, 15.69], [1.45, 1.47, 15.79], [-1.55, 7.33, 15.79], [-3.02, 8.67, 15.89], [-3.02, 5.99, 15.89], [-0.05, 4.4, 16.83], [-1.68, 7.35, 17.77], [-4.36, 7.31, 17.77], [-3.0, 5.86, 17.87], [-3.04, 8.8, 17.87], [1.54, 4.38, 17.97], [4.22, 4.42, 17.97], [-0.02, 1.47, 18.92], [2.88, 3.05, 19.86], [2.88, 5.74, 19.86], [-1.59, 10.26, 19.96], [1.41, 4.4, 19.96], [-0.05, 5.74, 20.06], [-0.12, 8.92, 20.06], [-3.08, 7.33, 20.95], [1.29, 4.4, 21.99], [-1.47, 10.26, 21.99], [-0.02, 2.93, 22.03], [0.01, 0.01, 22.02], [-1.43, 7.3, 22.05], [1.33, 1.5, 22.22], [2.87, 4.44, 23.18], [-0.1, 6.02, 24.07], [-0.08, 2.79, 24.12], [1.45, 1.46, 24.22], [-1.63, 7.25, 23.92], [-2.92, 8.63, 24.34], [-3.01, 5.97, 24.26], [-0.62, 4.38, 24.99], [-4.13, 7.33, 26.14], [-2.73, 8.71, 26.39], [4.04, 4.47, 26.3], [-5.55, 5.99, 7.09], [1.2, 7.4, 7.56], [2.22, 8.8, 7.49], [-0.08, 10.78, 8.57], [4.09, 7.39, 9.42], [1.46, 7.28, 9.5], [2.89, 6.0, 9.74], [-2.97, 3.0, 9.3], [-4.28, 4.51, 9.65], [-1.65, 4.5, 9.52], [-0.2, 7.34, 10.58], [-2.97, 3.09, 11.46], [-2.96, 5.74, 11.62], [-1.52, 4.37, 11.62], [-4.44, 4.39, 11.62], [-0.15, 11.59, 11.71], [-0.05, 3.07, 11.71], [2.84, 7.41, 12.66], [1.22, 10.28, 13.6], [-1.4, 4.38, 13.6], [-0.11, 8.8, 13.7], [-0.07, 5.86, 13.7], [-1.36, 1.45, 13.8], [1.26, 7.35, 13.8], [-2.98, 4.4, 14.74], [-0.02, 0.12, 15.69], [-0.09, 8.67, 15.69], [1.38, 7.33, 15.79], [-1.48, 1.47, 15.79], [2.85, 8.67, 15.89], [2.84, 5.99, 15.89], [-0.12, 10.26, 16.83], [4.19, 7.35, 17.77], [1.5, 7.31, 17.77], [2.86, 5.86, 17.87], [2.83, 8.8, 17.87], [-4.33, 4.38, 17.97], [-1.64, 4.42, 17.97], [-0.09, 7.33, 18.92], [-2.99, 3.05, 19.86], [-2.98, 5.74, 19.86], [-1.52, 4.4, 19.96], [-4.45, 4.4, 19.96], [-0.12, 11.61, 20.06], [-0.05, 3.05, 20.06], [2.83, 7.33, 20.94], [1.2, 10.27, 21.97], [-1.38, 4.39, 21.99], [-0.13, 8.8, 22.0], [-0.05, 5.85, 22.0], [-1.34, 1.47, 22.07], [1.22, 7.34, 22.1], [-3.02, 4.35, 23.13], [-0.09, 0.21, 24.05], [-0.15, 8.57, 24.03], [1.42, 7.38, 24.03], [4.19, 7.31, 23.97], [2.86, 8.62, 24.28], [2.77, 6.07, 24.26], [-0.44, 10.27, 25.0], [1.07, 10.11, 26.16], [-3.43, 5.47, 26.43], [-1.67, 4.79, 26.47], [1.27, 1.76, 48.91], [-3.46, 5.27, 48.81], [-3.46, 5.28, 46.36], [1.27, 1.76, 46.45], [1.27, 1.76, 43.73], [-3.46, 5.28, 43.73], [-3.46, 5.28, 41.18], [1.27, 1.76, 41.18], [1.27, 1.76, 38.63], [-3.46, 5.28, 38.63], [-3.46, 5.28, 36.08], [1.27, 1.76, 36.08], [1.27, 1.76, 33.53], [-3.46, 5.28, 33.53], [-3.48, 5.27, 30.88], [1.3, 1.77, 30.99], [1.09, 1.78, 28.46], [-3.5, 5.37, 28.46], [-1.13, 6.45, 48.91], [0.07, 4.1, 48.81], [0.07, 4.11, 46.36], [-1.14, 6.46, 46.45], [-1.13, 6.45, 43.73], [0.07, 4.1, 43.73], [0.07, 4.1, 41.18], [-1.13, 6.45, 41.18], [-1.13, 6.45, 38.63], [0.07, 4.1, 38.63], [0.07, 4.1, 36.08], [-1.13, 6.45, 36.08], [-1.13, 6.45, 33.53], [0.07, 4.1, 33.53], [0.09, 4.12, 30.93], [-1.12, 6.46, 30.88], [-1.01, 6.32, 28.34], [0.36, 4.14, 28.56], [0.0, 9.97, 48.91], [1.2, 7.62, 48.81], [1.2, 7.62, 46.36], [-0.0, 9.97, 46.45], [0.0, 9.97, 43.73], [1.2, 7.62, 43.73], [1.2, 7.62, 41.18], [0.0, 9.97, 41.18], [0.0, 9.97, 38.63], [1.2, 7.62, 38.63], [1.2, 7.62, 36.08], [0.0, 9.97, 36.08], [0.0, 9.97, 33.53], [1.2, 7.62, 33.53], [1.21, 7.65, 30.9], [-0.04, 9.95, 30.89], [-0.07, 9.95, 28.17], [1.25, 7.59, 28.45], [-2.26, 2.94, 48.91], [4.73, 6.45, 48.81], [4.74, 6.45, 46.36], [-2.27, 2.94, 46.45], [-2.26, 2.93, 43.73], [4.73, 6.45, 43.73], [4.73, 6.45, 41.18], [-2.26, 2.93, 41.18], [-2.26, 2.93, 38.63], [4.73, 6.45, 38.63], [4.73, 6.45, 36.08], [-2.26, 2.93, 36.08], [-2.26, 2.93, 33.53], [4.73, 6.45, 33.53], [4.68, 6.42, 30.94], [-2.29, 2.99, 30.85], [-2.32, 2.94, 28.22], [4.61, 6.63, 28.54], [2.4, 5.28, 48.91], [-2.33, 8.79, 48.81], [-2.33, 8.8, 46.36], [2.4, 5.28, 46.45], [2.4, 5.28, 43.73], [-2.33, 8.8, 43.73], [-2.33, 8.8, 41.18], [2.4, 5.28, 41.18], [2.4, 5.28, 38.63], [-2.33, 8.8, 38.63], [-2.33, 8.8, 36.08], [2.4, 5.28, 36.08], [2.4, 5.28, 33.53], [-2.33, 8.8, 33.53], [-2.34, 8.78, 30.87], [2.45, 5.27, 30.91], [2.45, 5.41, 28.19], [-2.32, 8.49, 28.26]], "relaxed_positions_A": [[0.32, 5.99, 7.09], [1.27, 1.53, 7.56], [2.29, 2.94, 7.49], [-0.01, 4.92, 8.57], [-1.77, 7.39, 9.42], [-4.41, 7.28, 9.5], [-2.98, 6.0, 9.74], [2.9, 3.0, 9.3], [1.58, 4.51, 9.65], [4.21, 4.5, 9.52], [-0.13, 1.48, 10.58], [2.9, 3.09, 11.46], [2.9, 5.74, 11.62], [-1.59, 10.24, 11.62], [1.43, 4.39, 11.62], [-0.08, 5.72, 11.71], [-0.12, 8.93, 11.71], [-3.02, 7.41, 12.66], [1.29, 4.42, 13.6], [-1.47, 10.24, 13.6], [-0.04, 2.93, 13.7], [0.0, 0.0, 13.7], [-1.43, 7.31, 13.8], [1.33, 1.48, 13.8], [2.88, 4.4, 14.74], [-0.09, 5.99, 15.69], [-0.02, 2.81, 15.69], [1.45, 1.47, 15.79], [-1.55, 7.33, 15.79], [-3.02, 8.67, 15.89], [-3.02, 5.99, 15.89], [-0.05, 4.4, 16.83], [-1.68, 7.35, 17.77], [-4.36, 7.31, 17.77], [-3.0, 5.86, 17.87], [-3.04, 8.8, 17.87], [1.54, 4.38, 17.97], [4.22, 4.42, 17.97], [-0.02, 1.47, 18.92], [2.88, 3.05, 19.86], [2.88, 5.74, 19.86], [-1.59, 10.26, 19.96], [1.41, 4.4, 19.96], [-0.05, 5.74, 20.06], [-0.12, 8.92, 20.06], [-3.05, 7.33, 20.99], [1.3, 4.41, 21.94], [-1.47, 10.25, 21.95], [-0.02, 2.95, 22.06], [0.01, 0.01, 22.03], [-1.42, 7.29, 22.08], [1.32, 1.51, 22.16], [2.87, 4.43, 23.16], [-0.09, 6.0, 24.03], [-0.03, 2.82, 24.08], [1.52, 1.46, 24.16], [-1.61, 7.32, 24.01], [-2.97, 8.67, 24.25], [-3.01, 5.98, 24.16], [-0.57, 4.39, 25.01], [-4.05, 7.22, 26.1], [-2.61, 8.66, 26.31], [4.2, 4.43, 26.32], [-5.55, 5.99, 7.09], [1.2, 7.4, 7.56], [2.22, 8.8, 7.49], [-0.08, 10.78, 8.57], [4.09, 7.39, 9.42], [1.46, 7.28, 9.5], [2.89, 6.0, 9.74], [-2.97, 3.0, 9.3], [-4.28, 4.51, 9.65], [-1.65, 4.5, 9.52], [-0.2, 7.34, 10.58], [-2.97, 3.09, 11.46], [-2.96, 5.74, 11.62], [-1.52, 4.37, 11.62], [-4.44, 4.39, 11.62], [-0.15, 11.59, 11.71], [-0.05, 3.07, 11.71], [2.84, 7.41, 12.66], [1.22, 10.28, 13.6], [-1.4, 4.38, 13.6], [-0.11, 8.8, 13.7], [-0.07, 5.86, 13.7], [-1.36, 1.45, 13.8], [1.26, 7.35, 13.8], [-2.98, 4.4, 14.74], [-0.02, 0.12, 15.69], [-0.09, 8.67, 15.69], [1.38, 7.33, 15.79], [-1.48, 1.47, 15.79], [2.85, 8.67, 15.89], [2.84, 5.99, 15.89], [-0.12, 10.26, 16.83], [4.19, 7.35, 17.77], [1.5, 7.31, 17.77], [2.86, 5.86, 17.87], [2.83, 8.8, 17.87], [-4.33, 4.38, 17.97], [-1.64, 4.42, 17.97], [-0.09, 7.33, 18.92], [-2.99, 3.05, 19.86], [-2.98, 5.74, 19.86], [-1.52, 4.4, 19.96], [-4.45, 4.4, 19.96], [-0.12, 11.61, 20.06], [-0.05, 3.05, 20.06], [2.84, 7.33, 20.98], [1.2, 10.27, 21.93], [-1.39, 4.37, 21.95], [-0.12, 8.79, 22.02], [-0.07, 5.84, 22.04], [-1.35, 1.46, 22.11], [1.25, 7.34, 22.13], [-3.03, 4.36, 23.11], [-0.03, 0.19, 23.99], [-0.12, 8.63, 23.97], [1.44, 7.35, 24.04], [4.24, 7.33, 24.02], [2.86, 8.62, 24.17], [2.83, 6.06, 24.18], [-0.4, 10.28, 24.95], [1.18, 10.09, 26.07], [-3.44, 5.48, 26.4], [-1.73, 4.84, 26.4], [1.27, 1.8, 48.65], [-3.47, 5.31, 48.54], [-3.47, 5.32, 46.1], [1.26, 1.8, 46.19], [1.27, 1.8, 43.47], [-3.47, 5.31, 43.47], [-3.47, 5.31, 40.92], [1.27, 1.8, 40.92], [1.27, 1.8, 38.37], [-3.47, 5.31, 38.37], [-3.47, 5.31, 35.82], [1.27, 1.8, 35.82], [1.27, 1.8, 33.27], [-3.47, 5.31, 33.27], [-3.49, 5.32, 30.7], [1.28, 1.78, 30.76], [1.08, 1.87, 28.3], [-3.58, 5.4, 28.24], [-1.13, 6.49, 48.65], [0.06, 4.14, 48.54], [0.07, 4.14, 46.1], [-1.14, 6.49, 46.19], [-1.14, 6.49, 43.47], [0.07, 4.14, 43.47], [0.07, 4.14, 40.92], [-1.14, 6.49, 40.92], [-1.14, 6.49, 38.37], [0.07, 4.14, 38.37], [0.07, 4.14, 35.82], [-1.14, 6.49, 35.82], [-1.14, 6.49, 33.27], [0.07, 4.14, 33.27], [0.07, 4.16, 30.74], [-1.11, 6.45, 30.67], [-0.96, 6.4, 28.22], [0.27, 4.17, 28.36], [-0.0, 10.01, 48.65], [1.19, 7.66, 48.54], [1.2, 7.66, 46.1], [-0.01, 10.01, 46.19], [-0.0, 10.0, 43.47], [1.2, 7.66, 43.47], [1.2, 7.66, 40.92], [-0.0, 10.0, 40.92], [-0.0, 10.0, 38.37], [1.2, 7.66, 38.37], [1.2, 7.66, 35.82], [-0.0, 10.0, 35.82], [-0.0, 10.0, 33.27], [1.2, 7.66, 33.27], [1.21, 7.7, 30.72], [-0.01, 9.99, 30.68], [-0.08, 9.96, 28.08], [1.22, 7.58, 28.29], [-2.27, 2.97, 48.65], [4.73, 6.48, 48.54], [4.73, 6.49, 46.1], [-2.27, 2.97, 46.19], [-2.27, 2.97, 43.47], [4.73, 6.49, 43.47], [4.73, 6.49, 40.92], [-2.27, 2.97, 40.92], [-2.27, 2.97, 38.37], [4.73, 6.49, 38.37], [4.73, 6.49, 35.82], [-2.27, 2.97, 35.82], [-2.27, 2.97, 33.27], [4.73, 6.49, 33.27], [4.7, 6.46, 30.74], [-2.31, 3.03, 30.65], [-2.3, 2.94, 28.16], [4.64, 6.71, 28.37], [2.4, 5.32, 48.65], [-2.34, 8.83, 48.54], [-2.33, 8.83, 46.1], [2.39, 5.32, 46.19], [2.4, 5.31, 43.47], [-2.34, 8.83, 43.47], [-2.34, 8.83, 40.92], [2.4, 5.31, 40.92], [2.4, 5.31, 38.37], [-2.34, 8.83, 38.37], [-2.34, 8.83, 35.82], [2.4, 5.31, 35.82], [2.4, 5.31, 33.27], [-2.34, 8.83, 33.27], [-2.35, 8.82, 30.69], [2.46, 5.29, 30.68], [2.47, 5.39, 28.14], [-2.35, 8.63, 28.24]], "largest_force_eV_per_A": 0.066}, "notes_on_the_results": {"warnings": ["Alone, the slab of ZnCr₂O₄ has states deep in its gap, as a face that isn't fully reconstructed does. Its bare levels, the dipole and the work may therefore be far from a real surface's, and so may the line-up where the crystals hardly bond.", "The joined cell has rearranged, moving an atom of O in ZnCr₂O₄ by 2.8 Å, and another search could end elsewhere.", "Alone, the slab of ZnCr₂O₄ has rearranged, moving an atom of O by 2.9 Å, much as in the joined cell. Its bare levels are that slab's, and the work is measured against it."]}, "run_times": ["structure search with the learned potential PET-MAD and D3 (216 atoms): 546 s on 16 vCPUs (AMD EPYC).", "r²SCAN+rVV10 potentials and edges of a bulk crystal in our DFT code, 2 runs (2 to 14 atoms): 6 to 23 s each on 16 vCPUs (AMD EPYC, Intel Xeon).", "HSE06 band edges of a bulk crystal in our DFT code (14 atoms): 87 s on 16 vCPUs (AMD EPYC).", "HSE06 band edges of a bulk crystal in our DFT code (2 atoms): 11 s on 16 vCPUs (Intel Xeon).", "r²SCAN+rVV10 relaxation of a slab in our DFT code, 7 runs (90 to 216 atoms): 202 to 4,233 s each on 16 vCPUs (Intel Xeon).", "r²SCAN+rVV10 single point of a slab in our DFT code, 2 runs (216 atoms): 486 to 1,086 s each on 60 vCPUs (Intel Xeon).", "r²SCAN+rVV10 single point of a slab in our DFT code, 3 runs (90 to 126 atoms): 123 to 470 s each on 16 vCPUs (Intel Xeon)."]}